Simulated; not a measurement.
{"material": "Fm-3m Th(111) on I4₁/amd HfSiO₄(110)", "family": "metals on semiconductors and insulators", "design": {"substrate": "HfSiO4", "film": "Th", "fit": 1}, "method": "One abrupt interface between two stoichiometric slabs in vacuum, at 0 K, with the film strained to the substrate. Indices are on the axes of each space group's standard setting. Each crystal was relaxed beforehand in r²SCAN+rVV10 in VASP. The learned potential PET-MAD ranked its faces and endings, and with D3 chose the arrangement, and but for magnetic metals and some other magnets set the film's thinning and inner displacements and each slab's far face, which DFT holds as they are. r²SCAN+rVV10 in our DFT code (PAW, 480 eV, dipole correction) relaxed up to 6 Å on each side of the interface, and the same atoms of each slab alone, for up to three pairs of endings. The values are those of the pair with the highest work of separation less the cost of its two cuts, which is the potential's less what the bare slabs gain in DFT. Band edges are those of the unstrained bulk crystals in HSE06, plus any spin–orbit shift from r²SCAN in VASP, lined up by the atoms' potentials in each slab's middle, and followed to the interface along any field there.", "check_against_measurements": {"summary": "The barriers were compared with published measurements on 249 pairs, whatever face was measured and with a pair's two barriers related by its measured gap, and were 0.45 eV off for electrons and 0.53 for holes (root mean square), with the largest misses on wide gaps. Their differences between two substrates under one metal beat predicting none, though for electrons only narrowly without the gaps of over 5 eV, but those between two metals on one substrate didn't: they were 0.44 eV off against 0.38, though 70% of those measured at 0.2 eV or more had the right sign. The works were compared with those of 62 pairs, mostly from liquid drops on ceramics or glass and then raised by 28% (the median by which the solid metals' calculated surface energies exceed their liquids' measured surface tensions), and were 0.76 J/m² too high on average, most of all on nitrides, SiC and diamond, and their differences were worse than predicting none (1.04 against 0.54 J/m²). The dipole is unchecked. Where two metals' barriers were calculated to differ by 0.65 eV or more, the measured difference was typically a third of that, so a ranking of metals is the calculation's, and may not hold in real contacts. The 25 electron barriers that were calculated at 0.6 eV or less, with 1.5 eV or more for holes, were 0.5 eV too low on average. About a fifth of the library was added after this comparison: most of its magnets, ordered alloys and semimetals, every crystal of over 24 atoms, and those with Pr, Nd or a noble gas. Eleven electron barriers with those metals, seven of them Cr's, were then 0.77 eV off, or 0.43 without Cr on BN, which was 2.2 eV too low. Three more were stopped unfinished.", "properties": {"electron barrier": {"bar": "missed, with an error in a change of substrate of 0.63 eV, against a bar of 0.40 and 1.31 for predicting no change", "least_change_taken_as_resolved": "0.65 eV"}, "hole barrier": {"bar": "missed, with an error in a change of substrate of 0.80 eV, against a bar of 0.40 and 1.71 for predicting no change", "least_change_taken_as_resolved": "0.8 eV"}}, "failed": {"a barrier's change between two metals on one substrate": "an error of 0.44 eV, against a bar of 0.40 and 0.38 for predicting no change", "work of separation": "an error in a change of 1.04 J/m², against a bar of 0.45 and 0.54 for predicting no change"}}, "known_limit": "Against measurements of liquid metals on crystals with a gap, this method's works of separation did worse than predicting no change. They are those of ideal, clean faces, and can be many times the measured ones, above all on diamond, SiC and nitrides.", "warnings": ["Nothing tests how far the two crystals would react in time, or whether this interface could be grown. Other faces, endings or oxygen contents can give very different values."], "substrate": {"formula": "HfSiO4", "space_group": "I4_1/amd", "lattice_lengths_A": [6.557, 6.557, 5.963], "face": "(110)", "cells_in_the_ending": 1, "outer_planes_before_relaxing": "O₂, HfSi at 0.9 Å, O₂ at 1.7 Å, O₂ at 2.3 Å", "on_the_relaxed_bare_face": "each element's outermost atom lies at a depth of 0.0 Å for O, 0.8 Å for Si and 1.0 Å for Hf", "hse06_gap_eV": 7.29, "r2scan_rvv10_gap_without_spin_orbit_coupling_eV": 6.06, "spin_orbit_coupling_included": true, "bare_ionisation_energy_eV": 9.47, "bare_electron_affinity_eV": 2.18}, "film": {"formula": "Th", "space_group": "Fm-3m", "lattice_lengths_A": [5.022, 5.022, 5.022], "face": "(111)", "cells_in_the_ending": 1, "outer_planes_before_relaxing": "Th, Th at 2.9 Å", "note": "The lattice lengths are the unstrained crystal's, and the bare levels the strained film's.", "bare_work_function_eV": 3.62}, "fit": "10 cells of Th(111) on 4 of HfSiO₄(110), with [1-21] along [001], in 110.6 Å² and 232 atoms; the film is strained by +4.5% and −3.1% in the plane and +0.6% along its normal", "values": {"electron_barrier_eV": 1.91, "hole_barrier_eV": 5.38, "work_of_separation_J_per_m2": 1.51, "shortest_distance_across_A": 2.33, "interface_dipole_eV": -0.46}, "standard_errors": {}, "definitions": {"electron_barrier_eV": "The substrate's conduction edge less the Fermi level.", "hole_barrier_eV": "The Fermi level less the substrate's valence edge.", "work_of_separation_J_per_m2": "The energy to part the interface into two relaxed slabs, with the film still strained.", "shortest_distance_across_A": "The shortest distance between an atom of the substrate and one of the film.", "interface_dipole_eV": "How far joining raises the film's levels against the substrate's, from where a common vacuum level puts them."}, "search": ["the learned potential PET-MAD, with D3's dispersion, relaxed 32 placings, and has a work of separation of 1.46 J/m² for this one", "HfSiO₄ ends, before relaxing and in one cell of its face, in O₂, HfSi at 0.9 Å, O₂ at 1.7 Å, O₂ at 2.3 Å"], "other_endings": [], "bonding": "shortest distance across 2.33 Å (Th–O, the film's atom first); contacts within 1.17 times their covalent radii and 0.7 Å of both atoms' shortest: Th–O 9.0 per nm² at 2.33–2.84 Å, Th–Hf 1.8 per nm² at 4.05–4.12 Å", "structure": {"cell_A": [[3.225, 5.015, 0.0], [-15.6, 10.03, 0.0], [0.0, 0.0, 43.2]], "symbols": "O O Hf Si O O O O Hf Si O O O O Hf Si O O O O Hf Si O O O O Hf Si O O O O Hf Si O O O O Hf Si O O O O Hf Si O O O O Hf Si O O O O Hf Si O O O O Hf Si O O O O Hf Si O O O O Hf Si O O O O Hf Si O O O O Hf Si O O O O Hf Si O O O O Hf Si O O O O Hf Si O O O O Hf Si O O O O Hf Si O O O O Hf Si O O O O Hf Si O O O O Hf Si O O O O Hf Si O O O O Hf Si O O O O Hf Si O O O O Hf Si O O O O Hf Si O O O O Hf Si O O O O Hf Si O O O O Hf Si O O O O Hf Si O O Th Th Th Th Th Th Th Th Th Th Th Th Th Th Th Th Th Th Th Th Th Th Th Th Th Th Th Th Th Th Th Th Th Th Th Th Th Th Th Th", "substrate_atoms": 192, "positions_from_the_learned_potential_A": [[-3.63, 6.09, 7.26], [-8.72, 8.94, 7.25], [-5.05, 5.01, 8.31], [-3.43, 7.52, 8.04], [-4.78, 7.23, 9.0], [-7.61, 7.83, 9.01], [-6.48, 5.44, 9.69], [-5.9, 9.61, 9.7], [-6.19, 7.52, 10.51], [-2.29, 5.02, 10.55], [-7.93, 6.38, 11.4], [-4.44, 8.67, 11.4], [-7.19, 8.67, 11.99], [-5.18, 6.38, 11.99], [-3.43, 7.52, 12.86], [-5.04, 5.02, 12.86], [-8.64, 9.59, 13.71], [-3.74, 5.46, 13.71], [-4.88, 7.96, 14.32], [-7.49, 7.08, 14.32], [-2.29, 5.02, 15.17], [-6.19, 7.52, 15.17], [-6.33, 8.89, 16.03], [-6.05, 6.15, 16.03], [-3.29, 6.15, 16.63], [-9.08, 8.89, 16.63], [-5.04, 5.02, 17.49], [-3.43, 7.52, 17.49], [-4.74, 7.08, 18.35], [-7.64, 7.96, 18.35], [-6.5, 5.46, 18.95], [-5.88, 9.59, 18.95], [-6.19, 7.52, 19.81], [-2.29, 5.02, 19.81], [-7.94, 6.37, 20.69], [-4.45, 8.68, 20.71], [-7.22, 8.67, 21.31], [-5.19, 6.39, 21.33], [-3.43, 7.52, 22.12], [-5.04, 5.01, 22.16], [-8.62, 9.59, 23.08], [-3.75, 5.46, 23.03], [-4.83, 7.91, 23.7], [-7.51, 7.06, 23.59], [-4.59, 10.01, 24.4], [-6.22, 7.52, 24.47], [-6.34, 8.95, 25.23], [-6.21, 6.2, 25.43], [-9.14, 6.09, 7.26], [-11.01, 13.96, 7.25], [-7.33, 10.03, 8.31], [-8.94, 7.52, 8.04], [-10.29, 7.23, 9.0], [-9.9, 12.84, 9.01], [-8.77, 10.46, 9.69], [-11.41, 9.61, 9.7], [-11.7, 7.52, 10.51], [-7.8, 5.02, 10.55], [-10.22, 11.39, 11.4], [-9.95, 8.67, 11.4], [-12.71, 8.67, 11.99], [-7.47, 11.39, 11.99], [-8.94, 7.52, 12.86], [-7.33, 10.03, 12.86], [-14.15, 9.59, 13.71], [-6.03, 10.47, 13.71], [-10.4, 7.96, 14.32], [-9.78, 12.1, 14.32], [-7.8, 5.02, 15.17], [-11.7, 7.52, 15.17], [-11.84, 8.89, 16.03], [-8.34, 11.17, 16.03], [-8.8, 6.15, 16.63], [-11.37, 13.91, 16.63], [-7.33, 10.03, 17.49], [-8.94, 7.52, 17.49], [-10.25, 7.08, 18.35], [-9.93, 12.98, 18.35], [-8.78, 10.47, 18.95], [-11.39, 9.59, 18.95], [-8.47, 12.54, 19.81], [-7.8, 5.02, 19.81], [-10.22, 11.38, 20.71], [-9.96, 8.68, 20.71], [-12.69, 8.65, 21.33], [-7.49, 11.41, 21.33], [-8.96, 7.52, 22.12], [-7.35, 10.03, 22.16], [-14.14, 9.59, 23.01], [-6.05, 10.47, 23.02], [-10.37, 7.94, 23.7], [-9.81, 12.12, 23.7], [-10.09, 10.02, 24.48], [-8.48, 12.53, 24.55], [-11.76, 8.87, 25.47], [-8.43, 11.17, 25.44], [-11.43, 11.11, 7.26], [-0.93, 3.93, 7.25], [-12.85, 10.03, 8.31], [-11.23, 12.54, 8.04], [-12.58, 12.24, 9.0], [0.19, 2.81, 9.01], [-14.28, 10.46, 9.69], [1.9, 4.59, 9.7], [1.61, 2.51, 10.51], [-10.09, 10.03, 10.55], [-0.13, 1.36, 11.4], [-12.24, 13.68, 11.4], [0.61, 3.65, 11.99], [-12.98, 11.39, 11.99], [-11.23, 12.54, 12.86], [-12.84, 10.03, 12.86], [-0.84, 4.57, 13.71], [-11.54, 10.47, 13.71], [-12.68, 12.98, 14.32], [0.31, 2.07, 14.32], [-10.09, 10.03, 15.17], [1.61, 2.51, 15.17], [1.47, 3.88, 16.03], [-13.85, 11.17, 16.03], [-11.09, 11.17, 16.63], [-1.28, 3.88, 16.63], [-12.84, 10.03, 17.49], [-11.23, 12.54, 17.49], [-12.54, 12.1, 18.35], [0.16, 2.95, 18.35], [-14.3, 10.47, 18.95], [1.92, 4.57, 18.95], [1.61, 2.51, 19.81], [-10.09, 10.03, 19.81], [-0.13, 1.35, 20.71], [-12.23, 13.69, 20.69], [0.62, 3.64, 21.33], [-12.96, 11.39, 21.31], [-11.22, 12.54, 22.12], [-12.82, 10.03, 22.16], [-0.83, 4.57, 23.03], [-11.56, 10.47, 23.08], [-12.67, 13.0, 23.58], [0.25, 2.13, 23.71], [-15.58, 10.04, 24.4], [-13.95, 12.54, 24.47], [1.64, 3.82, 25.45], [-13.82, 11.1, 25.22], [-1.34, 1.08, 7.26], [-3.21, 8.94, 7.25], [0.47, 5.01, 8.31], [-1.14, 2.51, 8.04], [-2.49, 2.21, 9.0], [-2.1, 7.83, 9.01], [-0.97, 5.44, 9.69], [-3.61, 4.59, 9.7], [-3.9, 2.51, 10.51], [-0.0, 0.0, 10.55], [-2.42, 6.38, 11.4], [-2.15, 3.65, 11.4], [-4.91, 3.65, 11.99], [0.33, 6.38, 11.99], [-1.14, 2.51, 12.86], [0.47, 5.02, 12.86], [-6.35, 4.57, 13.71], [1.77, 5.46, 13.71], [-2.6, 2.95, 14.32], [-1.98, 7.08, 14.32], [3.22, 5.02, 15.17], [-3.9, 2.51, 15.17], [-4.04, 3.88, 16.03], [-0.54, 6.15, 16.03], [-1.0, 1.14, 16.63], [-3.57, 8.89, 16.63], [0.47, 5.02, 17.49], [-1.14, 2.51, 17.49], [-2.45, 2.07, 18.35], [-2.13, 7.96, 18.35], [-0.98, 5.46, 18.95], [-3.59, 4.57, 18.95], [-0.68, 7.52, 19.81], [3.22, 5.02, 19.81], [-2.42, 6.37, 20.7], [-2.15, 3.66, 20.7], [-4.91, 3.64, 21.31], [0.34, 6.39, 21.31], [-1.14, 2.52, 22.12], [0.47, 5.02, 22.16], [-6.31, 4.56, 23.07], [1.74, 5.48, 23.07], [-2.56, 2.94, 23.65], [-2.02, 7.1, 23.66], [-2.29, 5.02, 24.42], [-3.9, 2.51, 24.48], [-4.0, 3.92, 25.29], [-0.56, 6.11, 25.29], [-0.05, 6.74, 35.95], [1.65, 5.97, 33.18], [-15.11, 10.72, 30.33], [-13.04, 13.87, 27.7], [-3.17, 8.75, 35.95], [-1.47, 7.98, 33.18], [-2.65, 2.66, 30.38], [-0.78, 5.76, 27.6], [-3.23, 5.24, 35.95], [-1.53, 4.47, 33.18], [0.47, 4.16, 30.38], [-0.67, 2.31, 27.47], [-6.29, 10.75, 35.95], [-4.59, 9.98, 33.18], [-5.82, 4.66, 30.41], [-3.81, 7.74, 27.46], [-6.35, 7.24, 35.95], [-4.65, 6.47, 33.18], [-2.68, 6.24, 30.4], [-3.82, 4.29, 27.61], [-9.41, 12.76, 35.95], [-7.71, 11.99, 33.18], [-8.97, 6.65, 30.44], [-7.09, 9.95, 27.23], [-9.47, 9.25, 35.95], [-7.77, 8.48, 33.18], [-5.83, 8.23, 30.27], [-7.11, 6.19, 27.68], [-12.53, 14.76, 35.95], [-10.83, 14.0, 33.18], [-12.11, 8.74, 30.36], [-10.09, 11.79, 27.69], [-12.59, 11.25, 35.95], [-10.89, 10.48, 33.18], [-8.84, 10.22, 30.41], [-9.99, 8.34, 27.73], [-0.11, 3.23, 35.95], [-14.01, 12.49, 33.18], [-12.03, 12.17, 30.45], [-13.05, 10.21, 27.24]], "relaxed_positions_A": [[-3.63, 6.09, 7.26], [-8.72, 8.94, 7.25], [-5.05, 5.01, 8.31], [-3.43, 7.52, 8.04], [-4.78, 7.23, 9.0], [-7.61, 7.83, 9.01], [-6.48, 5.44, 9.69], [-5.9, 9.61, 9.7], [-6.19, 7.52, 10.51], [-2.29, 5.02, 10.55], [-7.93, 6.38, 11.4], [-4.44, 8.67, 11.4], [-7.19, 8.67, 11.99], [-5.18, 6.38, 11.99], [-3.43, 7.52, 12.86], [-5.04, 5.02, 12.86], [-8.64, 9.59, 13.71], [-3.74, 5.46, 13.71], [-4.88, 7.96, 14.32], [-7.49, 7.08, 14.32], [-2.29, 5.02, 15.17], [-6.19, 7.52, 15.17], [-6.33, 8.89, 16.03], [-6.05, 6.15, 16.03], [-3.29, 6.15, 16.63], [-9.08, 8.89, 16.63], [-5.04, 5.02, 17.49], [-3.43, 7.52, 17.49], [-4.74, 7.08, 18.35], [-7.64, 7.96, 18.35], [-6.5, 5.46, 18.95], [-5.88, 9.59, 18.95], [-6.19, 7.52, 19.81], [-2.29, 5.02, 19.81], [-7.95, 6.39, 20.66], [-4.44, 8.67, 20.68], [-7.2, 8.68, 21.27], [-5.2, 6.38, 21.29], [-3.44, 7.52, 22.14], [-5.05, 5.02, 22.15], [-8.64, 9.58, 23.02], [-3.75, 5.48, 23.0], [-4.85, 7.93, 23.66], [-7.49, 7.06, 23.52], [-4.61, 10.04, 24.41], [-6.24, 7.55, 24.44], [-6.41, 9.0, 25.14], [-6.22, 6.23, 25.39], [-9.14, 6.09, 7.26], [-11.01, 13.96, 7.25], [-7.33, 10.03, 8.31], [-8.94, 7.52, 8.04], [-10.29, 7.23, 9.0], [-9.9, 12.84, 9.01], [-8.77, 10.46, 9.69], [-11.41, 9.61, 9.7], [-11.7, 7.52, 10.51], [-7.8, 5.02, 10.55], [-10.22, 11.39, 11.4], [-9.95, 8.67, 11.4], [-12.71, 8.67, 11.99], [-7.47, 11.39, 11.99], [-8.94, 7.52, 12.86], [-7.33, 10.03, 12.86], [-14.15, 9.59, 13.71], [-6.03, 10.47, 13.71], [-10.4, 7.96, 14.32], [-9.78, 12.1, 14.32], [-7.8, 5.02, 15.17], [-11.7, 7.52, 15.17], [-11.84, 8.89, 16.03], [-8.34, 11.17, 16.03], [-8.8, 6.15, 16.63], [-11.37, 13.91, 16.63], [-7.33, 10.03, 17.49], [-8.94, 7.52, 17.49], [-10.25, 7.08, 18.35], [-9.93, 12.98, 18.35], [-8.78, 10.47, 18.95], [-11.39, 9.59, 18.95], [-8.47, 12.54, 19.81], [-7.8, 5.02, 19.81], [-10.23, 11.39, 20.67], [-9.95, 8.67, 20.67], [-12.67, 8.66, 21.28], [-7.5, 11.4, 21.28], [-8.97, 7.52, 22.13], [-7.35, 10.03, 22.14], [-14.14, 9.57, 22.96], [-6.05, 10.49, 22.98], [-10.39, 7.96, 23.65], [-9.79, 12.12, 23.64], [-10.09, 10.03, 24.49], [-8.48, 12.53, 24.51], [-11.75, 8.83, 25.48], [-8.43, 11.16, 25.4], [-11.43, 11.11, 7.26], [-0.93, 3.93, 7.25], [-12.85, 10.03, 8.31], [-11.23, 12.54, 8.04], [-12.58, 12.24, 9.0], [0.19, 2.81, 9.01], [-14.28, 10.46, 9.69], [1.9, 4.59, 9.7], [1.61, 2.51, 10.51], [-10.09, 10.03, 10.55], [-0.13, 1.36, 11.4], [-12.24, 13.68, 11.4], [0.61, 3.65, 11.99], [-12.98, 11.39, 11.99], [-11.23, 12.54, 12.86], [-12.84, 10.03, 12.86], [-0.84, 4.57, 13.71], [-11.54, 10.47, 13.71], [-12.68, 12.98, 14.32], [0.31, 2.07, 14.32], [-10.09, 10.03, 15.17], [1.61, 2.51, 15.17], [1.47, 3.88, 16.03], [-13.85, 11.17, 16.03], [-11.09, 11.17, 16.63], [-1.28, 3.88, 16.63], [-12.84, 10.03, 17.49], [-11.23, 12.54, 17.49], [-12.54, 12.1, 18.35], [0.16, 2.95, 18.35], [-14.3, 10.47, 18.95], [1.92, 4.57, 18.95], [1.61, 2.51, 19.81], [-10.09, 10.03, 19.81], [-0.14, 1.36, 20.68], [-12.22, 13.67, 20.65], [0.63, 3.64, 21.3], [-12.97, 11.38, 21.27], [-11.21, 12.54, 22.12], [-12.82, 10.03, 22.14], [-0.82, 4.56, 23.0], [-11.55, 10.47, 23.04], [-12.69, 13.0, 23.51], [0.27, 2.1, 23.68], [-15.57, 10.02, 24.4], [-13.93, 12.5, 24.44], [1.65, 3.78, 25.4], [-13.74, 11.03, 25.1], [-1.34, 1.08, 7.26], [-3.21, 8.94, 7.25], [0.47, 5.01, 8.31], [-1.14, 2.51, 8.04], [-2.49, 2.21, 9.0], [-2.1, 7.83, 9.01], [-0.97, 5.44, 9.69], [-3.61, 4.59, 9.7], [-3.9, 2.51, 10.51], [-0.0, 0.0, 10.55], [-2.42, 6.38, 11.4], [-2.15, 3.65, 11.4], [-4.91, 3.65, 11.99], [0.33, 6.38, 11.99], [-1.14, 2.51, 12.86], [0.47, 5.02, 12.86], [-6.35, 4.57, 13.71], [1.77, 5.46, 13.71], [-2.6, 2.95, 14.32], [-1.98, 7.08, 14.32], [3.22, 5.02, 15.17], [-3.9, 2.51, 15.17], [-4.04, 3.88, 16.03], [-0.54, 6.15, 16.03], [-1.0, 1.14, 16.63], [-3.57, 8.89, 16.63], [0.47, 5.02, 17.49], [-1.14, 2.51, 17.49], [-2.45, 2.07, 18.35], [-2.13, 7.96, 18.35], [-0.98, 5.46, 18.95], [-3.59, 4.57, 18.95], [-0.68, 7.52, 19.81], [3.22, 5.02, 19.81], [-2.43, 6.38, 20.67], [-2.14, 3.65, 20.67], [-4.9, 3.65, 21.28], [0.33, 6.38, 21.28], [-1.14, 2.51, 22.14], [0.48, 5.02, 22.15], [-6.33, 4.56, 23.03], [1.75, 5.48, 23.04], [-2.58, 2.95, 23.6], [-2.0, 7.1, 23.61], [-2.29, 5.02, 24.41], [-3.89, 2.51, 24.46], [-4.0, 3.93, 25.26], [-0.53, 6.11, 25.24], [-0.2, 6.5, 36.1], [1.5, 5.73, 33.33], [-15.22, 10.51, 30.46], [-13.08, 13.85, 27.63], [-3.32, 8.51, 36.1], [-1.62, 7.74, 33.33], [-2.81, 2.49, 30.52], [-0.75, 5.78, 27.55], [-3.38, 4.99, 36.1], [-1.68, 4.23, 33.33], [0.36, 4.03, 30.47], [-0.7, 2.21, 27.71], [-6.44, 10.51, 36.1], [-4.74, 9.74, 33.33], [-5.92, 4.51, 30.52], [-3.68, 7.69, 27.66], [-6.5, 7.0, 36.1], [-4.8, 6.23, 33.33], [-2.77, 6.0, 30.53], [-3.81, 4.29, 27.57], [-9.56, 12.52, 36.1], [-7.86, 11.75, 33.33], [-9.07, 6.49, 30.5], [-7.07, 9.89, 27.18], [-9.62, 9.01, 36.1], [-7.92, 8.24, 33.33], [-5.89, 8.06, 30.33], [-7.09, 6.17, 27.62], [-12.68, 14.52, 36.1], [-10.98, 13.75, 33.33], [-12.15, 8.57, 30.34], [-10.05, 11.73, 27.63], [-12.74, 11.01, 36.1], [-11.04, 10.24, 33.33], [-8.95, 10.05, 30.52], [-9.97, 8.28, 27.63], [-0.26, 2.99, 36.1], [-14.16, 12.25, 33.33], [-12.16, 12.03, 30.52], [-13.08, 10.25, 27.2]], "largest_force_eV_per_A": 0.077}, "run_times": ["structure search with the learned potential PET-MAD and D3 (232 atoms): 825 s on 16 vCPUs (AMD EPYC).", "r²SCAN+rVV10 potentials and edges of a bulk crystal in our DFT code (12 atoms): 7 s on 16 vCPUs (AMD EPYC).", "HSE06 band edges of a bulk crystal in our DFT code (12 atoms): 29 s on 16 vCPUs (Intel Xeon).", "r²SCAN+rVV10 relaxation of a slab in our DFT code, 2 runs (192 to 232 atoms): 323 to 3,686 s each on 16 vCPUs (AMD EPYC).", "r²SCAN+rVV10 single point of a slab in our DFT code (232 atoms): 337 s on 60 vCPUs (Intel Xeon).", "r²SCAN+rVV10 single point of a slab in our DFT code (192 atoms): 226 s on 16 vCPUs (AMD EPYC).", "r²SCAN+rVV10 relaxation of a slab in our DFT code (40 atoms): 1,011 s on 16 vCPUs (AMD EPYC).", "r²SCAN+rVV10 single point of a slab in our DFT code (40 atoms): 189 s on 16 vCPUs (AMD EPYC)."]}